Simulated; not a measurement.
{"series": "Local modes of Si_Hf–v_Hf in monoclinic HfO₂, by charge", "what_changes": "the charge", "about": "These values are gathered from the members' own records, and the series may have further members that aren't given here. A pair of members is compared in the methods that have both. The methods disagree on it if two put it in opposite orders, each by more than any stated margin, and it's otherwise too close to tell if one is within that margin. Signs are counted likewise. A percentage is null where the mean size is within the margin. Agreement between methods doesn't show that they're right.", "quantities": [{"quantity": "the harmonic wavenumber of the highest local vibrational mode of the defect's light atoms and their neighbours, in cm⁻¹", "methods_and_checks": ["Plane-wave PAW DFT in VASP, by finite displacements, in cells of 64 to 224 sites. Each method relaxes the defect itself, on one fixed lattice. A mode counts as local only outside the host's phonon bands, so a defect with none may still vibrate faster than one whose mode lies in a gap between them. Another method's value is for the mode that is highest in r²SCAN, though it may not be that method's own highest. It's r²SCAN's value times their ratio, which may be from a smaller cell or fewer k-points. A small v is a vacancy. For modes of heavier atoms, r²SCAN passed a check against 45 measured lines in semiconductors, with none in an oxide. It found no mode for one. Its harmonic values of the rest were 2.0% off on average and 9% at worst, and its changes between defects in one host were 8% off, with the right sign in 269 of the 270 that were over 3%. HSE06 was about 2% off, and PBEsol and RPBE 3 to 4% too low."], "members": [{"member": "-4", "note": "In r²SCAN it lies 35% above the host's phonon bands. The light atom with the largest share is Si (38%), which is nearest to O at 1.58 Å and O at 1.58 Å.", "r²SCAN": 1106.0, "HSE06": 1113.0, "PBEsol": 1081.0, "RPBE": 1084.0}, {"member": "-3", "note": "In r²SCAN it lies 34% above the host's phonon bands. The light atom with the largest share is Si (36%), which is nearest to O at 1.58 Å and O at 1.59 Å.", "r²SCAN": 1096.0, "HSE06": 1103.0, "PBEsol": 1071.0, "RPBE": 1074.0}], "agreement": {"margin": 10.0, "all methods": {"on_each_member's_sign": {"agree": 2, "disagree": 0}, "on_each_pair's_order": {"agree": 0, "disagree": 0, "too_close_to_tell": 1}}, "HSE06 against r²SCAN": {"on_each_member's_sign": {"agree": 2, "disagree": 0}, "on_each_pair's_order": {"agree": 0, "disagree": 0, "too_close_to_tell": 1}, "mean_difference": 7.0, "mean_absolute_difference_as_percent_of_the_mean_size": 0.6, "mean_absolute_difference_in_changes_between_members_as_percent_of_their_mean_size": null}, "PBEsol against r²SCAN": {"on_each_member's_sign": {"agree": 2, "disagree": 0}, "on_each_pair's_order": {"agree": 0, "disagree": 0, "too_close_to_tell": 1}, "mean_difference": -25.0, "mean_absolute_difference_as_percent_of_the_mean_size": 2.3, "mean_absolute_difference_in_changes_between_members_as_percent_of_their_mean_size": null}, "RPBE against r²SCAN": {"on_each_member's_sign": {"agree": 2, "disagree": 0}, "on_each_pair's_order": {"agree": 0, "disagree": 0, "too_close_to_tell": 1}, "mean_difference": -22.0, "mean_absolute_difference_as_percent_of_the_mean_size": 2.0, "mean_absolute_difference_in_changes_between_members_as_percent_of_their_mean_size": null}}}]}